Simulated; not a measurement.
{"formula": "FrYHgSe3", "space_group": "Cmcm", "property": "Bader charges", "method": {"name": "r²SCAN+rVV10, with Bader's analysis of the density", "program": "our DFT code", "known_error": "In our tests on over 100 crystals, our DFT code's and VASP's mean charges of an element differed by 0.01 e in the median, and by about 0.3 e at most, in perchlorates, where our DFT code's match a calculation with all the electrons."}, "notes": ["Sites are numbered by element in the order of the structure's list, and are given only where an element's atoms differ by 0.05 e or more.", "A Bader charge is not an oxidation state: in a salt it's usually smaller, and in an alloy it also counts how the atoms share the space.", "Our own script averages the atoms' charges, and gives any maximum of the density on a bond between two like atoms of a non-metal or metalloid to those atoms.", "The values leave out spin–orbit coupling.", "The remaining notes are on the crystal's structure and ground state.", "Nearly all the compounds of Fr from which the hull is built are copies of like elements' compounds, so a missing competing phase is likelier than usual.", "The gap in r²SCAN+rVV10 is typically 20 to 30% too narrow, by our tests."], "structure": {"cell": {"a": 4.245, "b": 16.146, "c": 11.06}, "sites": [["Fr", "4c", 0, 0.2567, 0.25], ["Y", "4a", 0, 0, 0], ["Hg", "4c", 0, 0.5487, 0.25], ["Se", "4c", 0, 0.9421, 0.25], ["Se", "8f", 0, 0.3803, 0.5395]], "relaxed_in": "r²SCAN+rVV10", "starting_structure": "a guess, made by putting other elements into another crystal's structure, with its cell estimated from like compounds, by learned potentials and a fit to DFT's volumes"}, "values": {"mean_charges_e": {"Fr": 0.82, "Y": 1.98, "Hg": 0.23, "Se": -1.01}, "charges_of_unlike_sites_e": {"Se1": -0.97, "Se2": -1.03}, "mean_basin_volumes_Å3": {"Fr": 41.6, "Y": 15.3, "Hg": 24.1, "Se": 36.2}}, "ground_state": {"method": "r²SCAN+rVV10", "program": "our DFT code", "energy_above_hull_meV_per_atom": 0, "magnetic_order": "none"}, "run_times": {"this_property": ["Our DFT code, r²SCAN+rVV10 single point with Bader charges (12 atoms, 120 k-points): 56 s on 4 vCPUs (Intel Xeon)."]}}